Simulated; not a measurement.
{"material": "R3c BiAlO₃(11-20) on Pm-3m SrTiO₃(110)", "family": "junctions of semiconductors and insulators", "design": {"substrate": "SrTiO3", "film": "BiAlO3", "fit": 1}, "method": "One abrupt interface between two stoichiometric slabs in vacuum, at 0 K, with the film strained to the substrate. Indices are on the axes of each space group's standard setting. Each crystal was relaxed beforehand in r²SCAN+rVV10 in VASP. The learned potential PET-MAD ranked its faces and endings, and with D3 chose the arrangement, and but for magnetic metals and some other magnets set the film's thinning and inner displacements and each slab's far face, which DFT holds as they are. r²SCAN+rVV10 in our DFT code (PAW, 480 eV, dipole correction) relaxed up to 6 Å on each side of the interface, and the same atoms of each slab alone, for up to three pairs of endings. The values are those of the pair with the highest work of separation less the cost of its two cuts, which is the potential's less what the bare slabs gain in DFT. Band edges are those of the unstrained bulk crystals in HSE06, plus any spin–orbit shift, lined up by the atoms' potentials in each slab's middle, and followed to the interface along any field there. The spin–orbit shifts of BiAlO₃ are HSE06's own, on that build. They're how far the whole zone's edges move, against the mean potential, when the coupling is turned on. The spin–orbit shifts of SrTiO₃ are from r²SCAN in VASP.", "check_against_measurements": {"summary": "The valence offsets were compared with published measurements on 103 pairs, whatever face was measured, and the conduction offsets on 40, many of them derived from measured gaps. They were 0.91 and 0.93 eV off (root mean square). Half of the valence offsets were within 0.38 eV, but 19 missed by over 1 eV, and the worst by 3.9 eV. Sorted afterwards, those with a face that is said to be made neutral by a partly filled plane, or with a warning of a field, did no better than predicting no change, and those with a gap of over 6 eV were about 1.2 eV off. The work and the dipole are unchecked. About a fifth of the library was added after this comparison: most of its magnets, ordered alloys and semimetals, every crystal of over 24 atoms, and those with Pr, Nd or a noble gas.", "properties": {"valence offset": {"bar": "missed, with a mean error in a change of 0.92 eV, against a bar of 0.35 and 1.76 for predicting no change", "least_change_taken_as_resolved": "0.95 eV"}, "conduction offset": {"bar": "missed, with a mean error in a change of 0.70 eV, against a bar of 0.35 and 1.42 for predicting no change", "least_change_taken_as_resolved": "0.95 eV"}}}, "known_limit": "Our DFT code often warns that a k-mesh, which is shifted off Γ, lacks the crystal's symmetry. For 107 bulk crystals with that warning, the HSE06 gaps were within 0.1 eV of VASP's. Its effect on the slabs is untested.", "warnings": ["Nothing tests how far the two crystals would react in time, or whether this interface could be grown. Other faces, endings or oxygen contents can give very different values."], "caution": "Some of these results are doubtful; see the notes after them.", "substrate": {"formula": "SrTiO3", "space_group": "Pm-3m", "lattice_lengths_A": [3.902, 3.902, 3.902], "face": "(110)", "cells_in_the_ending": 1, "outer_planes_before_relaxing": "O, SrTiO at 1.4 Å, O₂ at 2.8 Å (the cut goes through a plane of O₂, and leaves it partly filled, with O)", "on_the_relaxed_bare_face": "each element's outermost atom lies at a depth of 0.0 Å for O, 1.0 Å for Ti and 1.0 Å for Sr", "hse06_gap_eV": 3.34, "r2scan_rvv10_gap_without_spin_orbit_coupling_eV": 2.27, "spin_orbit_coupling_included": true, "bare_ionisation_energy_eV": 7.16, "bare_electron_affinity_eV": 3.82}, "film": {"formula": "BiAlO3", "space_group": "R3c", "lattice_lengths_A": [5.351, 5.351, 13.242], "face": "(11-20)", "cells_in_the_ending": 1, "outer_planes_before_relaxing": "O₂, Bi₂Al₂O at 1.4 Å, O at 1.6 Å, O₄ at 2.7 Å (the cut goes through a plane of O₄, and leaves it partly filled, with O₂)", "on_the_relaxed_bare_face": "each element's outermost atom lies at a depth of 0.0 Å for O, 0.9 Å for Bi and 1.5 Å for Al", "note": "The lattice lengths are the unstrained crystal's, and the bare levels the strained film's.", "hse06_gap_eV": 3.56, "r2scan_rvv10_gap_without_spin_orbit_coupling_eV": 3.33, "spin_orbit_coupling_included": true, "bare_ionisation_energy_eV": null, "bare_electron_affinity_eV": null}, "fit": "1 cell of BiAlO₃(11-20) on 2 of SrTiO₃(110), with [1-10-1] along [1-10], in 43.1 Å² and 140 atoms; the film is strained by +3.1% and +2.1% in the plane and −1.2% along its normal", "values": {"valence_offset_eV": -0.03, "conduction_offset_eV": 0.19, "work_of_separation_J_per_m2": null, "shortest_distance_across_A": 1.85, "interface_dipole_eV": null, "alignment": "between types I and II, as the two valence edges are nearly level"}, "standard_errors": {"work_of_separation_J_per_m2": null, "valence_offset_eV": 0.06, "conduction_offset_eV": 0.06, "interface_dipole_eV": null, "shortest_distance_across_A": 0.02}, "definitions": {"valence_offset_eV": "The film's valence edge less the substrate's.", "conduction_offset_eV": "The film's conduction edge less the substrate's.", "work_of_separation_J_per_m2": "The energy to part the interface into two relaxed slabs, with the film still strained.", "shortest_distance_across_A": "The shortest distance between an atom of the substrate and one of the film.", "interface_dipole_eV": "How far joining raises the film's levels against the substrate's, from where a common vacuum level puts them.", "standard_errors": "Rough allowances for tied endings, a field in a slab, charge in r²SCAN's bands or a semimetal's gap on the k-mesh. They aren't statistical, and leave out the method's own error."}, "search": ["SrTiO₃ ends, before relaxing and in one cell of its face, in O, SrTiO at 1.4 Å, O₂ at 2.8 Å (the cut goes through a plane of O₂, and leaves it partly filled, with O)", "BiAlO₃ ends, before relaxing and in one cell of its face, in O₂, Bi₂Al₂O at 1.4 Å, O at 1.6 Å, O₄ at 2.7 Å (the cut goes through a plane of O₄, and leaves it partly filled, with O₂)"], "other_endings": null, "bonding": "shortest distance across 1.85 Å (Al–O, the film's atom first); contacts within 1.17 times their covalent radii and 0.7 Å of both atoms' shortest: Al–O 4.6 per nm² at 1.85–1.86 Å, O–Ti 4.6 per nm² at 2.00–2.01 Å, O–Sr 7.0 per nm² at 2.56–2.92 Å", "structure": {"cell_A": [[0.0, 5.518, 0.0], [-7.804, 0.0, 0.0], [0.0, 0.0, 51.2]], "symbols": "O Sr Ti O O O Sr Ti O O O Sr Ti O O O Sr Ti O O O Sr Ti O O O Sr Ti O O O Sr Ti O O O Sr Ti O O O Sr Ti O O O Sr Ti O O O Sr Ti O O O Sr Ti O O O Sr Ti O O O Sr Ti O O O O O Bi Bi Al Al O O O O O O Bi Bi Al Al O O O O O O Bi Bi Al Al O O O O O O Bi Bi Al Al O O O O O O Bi Bi Al Al O O O O O O Bi Bi Al Al O O O O O O Bi Bi Al Al O O O", "substrate_atoms": 70, "positions_from_the_learned_potential_A": [[-1.95, 4.44, 6.85], [-3.9, 0.07, 7.93], [-1.95, 3.03, 7.88], [-3.9, 2.6, 7.75], [-1.95, 1.2, 9.17], [-1.95, 3.96, 9.43], [-3.9, 2.79, 10.7], [-1.95, 0.07, 10.65], [-3.9, 5.5, 10.66], [-1.95, 4.14, 12.05], [-1.95, 1.38, 12.05], [-3.9, 0.0, 13.43], [-1.95, 2.76, 13.43], [-3.9, 2.76, 13.43], [-1.95, 1.38, 14.81], [-1.95, 4.14, 14.81], [-3.9, 2.76, 16.19], [-1.95, 0.0, 16.19], [-3.9, 0.0, 16.19], [-1.95, 4.14, 17.57], [-1.95, 1.38, 17.57], [-3.9, 0.0, 18.94], [-1.95, 2.76, 18.94], [-3.9, 2.76, 18.94], [-1.92, 1.34, 20.29], [-1.94, 4.1, 20.33], [-3.91, 2.77, 21.69], [-1.98, 0.03, 21.7], [-3.89, 5.52, 21.63], [-2.01, 4.14, 23.1], [-1.99, 1.39, 23.04], [-3.93, 0.01, 24.42], [-2.0, 2.81, 24.48], [-3.88, 2.7, 24.54], [-1.86, 4.12, 25.85], [-5.85, 4.44, 6.85], [-7.8, 0.07, 7.93], [-5.85, 3.03, 7.88], [-7.8, 2.6, 7.75], [-5.85, 1.2, 9.17], [-5.85, 3.96, 9.43], [-7.8, 2.79, 10.7], [-5.85, 0.07, 10.65], [-7.8, 5.5, 10.66], [-5.85, 4.14, 12.05], [-5.85, 1.38, 12.05], [0.0, 0.0, 13.43], [-5.85, 2.76, 13.43], [0.0, 2.76, 13.43], [-5.85, 1.38, 14.81], [-5.85, 4.14, 14.81], [0.0, 2.76, 16.19], [-5.85, 0.0, 16.19], [0.0, 0.0, 16.19], [-5.85, 4.14, 17.57], [-5.85, 1.38, 17.57], [0.0, 0.0, 18.94], [-5.85, 2.76, 18.94], [0.0, 2.76, 18.94], [-5.87, 1.38, 20.33], [-5.86, 4.14, 20.29], [-0.01, 2.77, 21.69], [-5.87, 0.02, 21.71], [-7.8, 5.48, 21.74], [-5.76, 4.06, 23.01], [-5.81, 1.3, 23.11], [-0.03, 0.01, 24.42], [-5.93, 2.84, 24.47], [-7.79, 2.76, 24.33], [-5.9, 4.26, 25.7], [-5.48, 0.59, 44.35], [-2.08, 1.32, 44.07], [-0.09, 5.51, 43.18], [-0.38, 2.32, 43.09], [-4.14, 1.91, 43.5], [-1.87, 5.5, 42.74], [-6.16, 5.5, 42.85], [-3.67, 0.04, 42.55], [-6.02, 1.49, 41.84], [-1.66, 3.91, 41.86], [-1.53, 1.33, 41.51], [-5.91, 4.23, 41.62], [-3.88, 2.88, 40.49], [-4.11, 5.11, 40.35], [-0.05, 5.08, 40.19], [-5.86, 2.65, 40.43], [-1.99, 2.7, 40.36], [-7.75, 2.88, 40.1], [-1.96, 4.33, 39.22], [-5.64, 1.35, 39.09], [-5.73, 4.13, 39.0], [-2.0, 1.56, 38.89], [-7.78, 0.12, 37.89], [-0.24, 2.4, 37.7], [-4.14, 2.4, 37.72], [-2.0, 5.47, 37.71], [-5.9, 5.47, 37.72], [-3.88, 0.12, 37.53], [-5.89, 1.56, 36.54], [-1.72, 4.09, 36.46], [-1.72, 1.32, 36.32], [-5.9, 4.32, 36.24], [-3.88, 2.88, 35.25], [-4.14, 5.16, 35.06], [-0.24, 5.16, 35.08], [-5.9, 2.71, 35.07], [-2.0, 2.71, 35.07], [-7.78, 2.88, 34.88], [-1.99, 4.31, 33.89], [-5.63, 1.33, 33.82], [-5.63, 4.08, 33.67], [-2.0, 1.56, 33.6], [-7.78, 0.12, 32.61], [-0.24, 2.4, 32.41], [-4.14, 2.4, 32.43], [-2.0, 5.47, 32.42], [-5.9, 5.47, 32.43], [-3.88, 0.12, 32.24], [-5.89, 1.55, 31.23], [-1.73, 4.09, 31.17], [-1.72, 1.34, 31.03], [-5.89, 4.31, 30.96], [-3.87, 2.9, 29.92], [-4.15, 5.17, 29.76], [-0.25, 5.18, 29.79], [-5.91, 2.74, 29.79], [-2.0, 2.73, 29.8], [-7.78, 2.89, 29.59], [-1.97, 4.33, 28.6], [-5.66, 1.39, 28.5], [-5.65, 4.12, 28.41], [-1.99, 1.59, 28.32], [-7.78, 0.14, 27.31], [-0.24, 2.39, 27.18], [-4.13, 2.38, 27.2], [-2.0, 5.46, 27.12], [-5.88, 5.45, 27.12], [-3.88, 0.16, 27.03], [-5.88, 1.45, 25.91], [-1.77, 1.32, 25.78]], "relaxed_positions_A": [[-1.95, 4.44, 6.85], [-3.9, 0.07, 7.93], [-1.95, 3.03, 7.88], [-3.9, 2.6, 7.75], [-1.95, 1.2, 9.17], [-1.95, 3.96, 9.43], [-3.9, 2.79, 10.7], [-1.95, 0.07, 10.65], [-3.9, 5.5, 10.66], [-1.95, 4.14, 12.05], [-1.95, 1.38, 12.05], [-3.9, 0.0, 13.43], [-1.95, 2.76, 13.43], [-3.9, 2.76, 13.43], [-1.95, 1.38, 14.81], [-1.95, 4.14, 14.81], [-3.9, 2.76, 16.19], [-1.95, 0.0, 16.19], [-3.9, 0.0, 16.19], [-1.95, 4.14, 17.57], [-1.95, 1.38, 17.57], [-3.9, 0.0, 18.94], [-1.95, 2.76, 18.94], [-3.9, 2.76, 18.94], [-1.92, 1.34, 20.3], [-1.94, 4.1, 20.35], [-3.92, 2.76, 21.69], [-1.98, 0.02, 21.7], [-3.89, 5.52, 21.64], [-2.02, 4.14, 23.12], [-1.99, 1.39, 23.05], [-3.94, -0.01, 24.43], [-2.0, 2.79, 24.47], [-3.88, 2.69, 24.57], [-1.84, 4.09, 25.88], [-5.85, 4.44, 6.85], [-7.8, 0.07, 7.93], [-5.85, 3.03, 7.88], [-7.8, 2.6, 7.75], [-5.85, 1.2, 9.17], [-5.85, 3.96, 9.43], [-7.8, 2.79, 10.7], [-5.85, 0.07, 10.65], [-7.8, 5.5, 10.66], [-5.85, 4.14, 12.05], [-5.85, 1.38, 12.05], [0.0, 0.0, 13.43], [-5.85, 2.76, 13.43], [0.0, 2.76, 13.43], [-5.85, 1.38, 14.81], [-5.85, 4.14, 14.81], [0.0, 2.76, 16.19], [-5.85, 0.0, 16.19], [0.0, 0.0, 16.19], [-5.85, 4.14, 17.57], [-5.85, 1.38, 17.57], [0.0, 0.0, 18.94], [-5.85, 2.76, 18.94], [0.0, 2.76, 18.94], [-5.87, 1.38, 20.34], [-5.86, 4.15, 20.3], [-0.01, 2.77, 21.69], [-5.86, 0.01, 21.71], [-7.8, 5.48, 21.75], [-5.76, 4.05, 23.01], [-5.81, 1.3, 23.13], [-0.02, -0.01, 24.42], [-5.92, 2.82, 24.47], [-7.78, 2.75, 24.34], [-5.9, 4.26, 25.72], [-5.48, 0.62, 44.37], [-2.08, 1.34, 44.09], [-0.09, 5.54, 43.2], [-0.38, 2.34, 43.11], [-4.13, 1.94, 43.52], [-1.87, 5.53, 42.76], [-6.16, 5.53, 42.87], [-3.66, 0.06, 42.57], [-6.02, 1.52, 41.86], [-1.66, 3.93, 41.88], [-1.53, 1.35, 41.53], [-5.91, 4.25, 41.64], [-3.87, 2.91, 40.51], [-4.1, 5.13, 40.37], [-0.04, 5.1, 40.21], [-5.86, 2.68, 40.45], [-1.99, 2.73, 40.38], [-7.74, 2.9, 40.12], [-1.96, 4.35, 39.23], [-5.64, 1.37, 39.11], [-5.73, 4.16, 39.02], [-1.99, 1.58, 38.9], [-7.78, 0.15, 37.91], [-0.24, 2.43, 37.72], [-4.14, 2.43, 37.74], [-2.0, 5.5, 37.73], [-5.9, 5.5, 37.73], [-3.87, 0.15, 37.54], [-5.89, 1.58, 36.56], [-1.72, 4.11, 36.48], [-1.72, 1.35, 36.34], [-5.9, 4.34, 36.26], [-3.87, 2.9, 35.27], [-4.14, 5.19, 35.07], [-0.24, 5.19, 35.09], [-5.9, 2.74, 35.09], [-1.99, 2.74, 35.09], [-7.77, 2.91, 34.9], [-1.99, 4.34, 33.91], [-5.62, 1.36, 33.83], [-5.62, 4.11, 33.69], [-1.99, 1.58, 33.62], [-7.78, 0.15, 32.62], [-0.24, 2.43, 32.43], [-4.14, 2.43, 32.45], [-2.0, 5.5, 32.44], [-5.9, 5.5, 32.44], [-3.87, 0.15, 32.25], [-5.88, 1.59, 31.26], [-1.71, 4.11, 31.19], [-1.72, 1.36, 31.05], [-5.89, 4.34, 30.98], [-3.87, 2.92, 29.96], [-4.15, 5.19, 29.77], [-0.24, 5.19, 29.8], [-5.9, 2.75, 29.8], [-2.0, 2.75, 29.81], [-7.78, 2.91, 29.61], [-1.97, 4.35, 28.63], [-5.64, 1.39, 28.53], [-5.64, 4.13, 28.43], [-2.0, 1.61, 28.33], [-7.78, 0.15, 27.34], [-0.26, 2.4, 27.17], [-4.13, 2.38, 27.19], [-1.99, 5.46, 27.13], [-5.88, 5.45, 27.13], [-3.87, 0.16, 27.03], [-5.89, 1.45, 25.93], [-1.75, 1.3, 25.79]], "largest_force_eV_per_A": 0.037}, "notes_on_the_results": {"warnings": ["SrTiO₃'s bare levels, and so the dipole, are those of its partly filled plane, and may be far from a real surface's. So may the line-up, where the crystals hardly bond.", "BiAlO₃'s bare levels, and so the dipole, are those of its partly filled plane, and may be far from a real surface's. So may the line-up, where the crystals hardly bond.", "The comparison with measurements had no search of the whole zone, and took every spin–orbit shift from r²SCAN, so it doesn't test how the edges of BiAlO₃ are found here.", "Another pair of endings ties with the first, in this ranking or in the potential's alone, so its values could have come first."], "why_null": "Values of bare_ionisation_energy_eV, bare_electron_affinity_eV, work_of_separation_J_per_m2, interface_dipole_eV and other_endings that aren't known to be sound are left out."}, "run_times": ["structure search with the learned potential PET-MAD and D3 (140 atoms): 1,186 s on 16 vCPUs (AMD EPYC).", "r²SCAN+rVV10 potentials and edges of a bulk crystal in our DFT code, 2 runs (5 to 10 atoms): 4 to 5 s each on 16 vCPUs (AMD EPYC).", "HSE06 band edges of a bulk crystal in our DFT code, 2 runs (5 to 10 atoms): 5 to 10 s each on 16 vCPUs (AMD EPYC, Intel Xeon).", "r²SCAN+rVV10 relaxation of a slab in our DFT code, 7 runs (70 to 140 atoms): 65 to 517 s each on 16 vCPUs (AMD EPYC).", "r²SCAN+rVV10 single point of a slab in our DFT code, 7 runs (70 to 140 atoms): 44 to 210 s each on 16 vCPUs (AMD EPYC).", "HSE06 band edges of SrTiO₃, at listed points and over the zone, in our DFT code (5 atoms): 12 s on 16 vCPUs (Intel Xeon).", "HSE06 band edges of BiAlO₃, at listed points and over the zone, in our DFT code (10 atoms): 27 s on 16 vCPUs (AMD EPYC).", "HSE06 band edges of BiAlO₃ over the zone, without and with spin–orbit coupling, each started from r²SCAN, in our DFT code (10 atoms): 549 s on 16 vCPUs (Intel Xeon)."]}